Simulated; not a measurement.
{"property": "ideal shear strength", "host": "NiSi2", "host_structure": "fluorite-type", "load": "shear on (0 0 1) along [1 1 0]", "series": ["Ideal strengths of fluorite-type NiSi2", "The ideal strength of fluorite-type crystals in shear on (0 0 1) along [1 1 0]"], "definition": "The crystal's (0 0 1) planes, whose normal is z, are sheared evenly towards [1 1 0], which is x, with its atoms and the other five stresses relaxed. The ideal strength is the first peak of the true stress against the engineering strain, along a path that keeps the cell's periodicity and the symmetry that the load leaves. It is an upper bound for a crystal with no defects, and real ones usually fail far below it.", "method": "r²SCAN, PBEsol and RPBE each relaxed the crystal and followed its own path, in VASP 6.6.1 (a patched build), in a cell of 3 atoms with 4,096 k-points and Methfessel–Paxton smearing of 0.2 eV. All values are from plane waves to 600 eV and the PAW datasets Ni_sv_GW and Si. Stresses were corrected for the basis's Pulay stress. An optimiser of ours relaxed whatever the load's symmetry leaves free, until what was left should change the stress by about 1% or 0.02 GPa, though a point, even the peak, can be some 6% high where the crystal is about to give way. The highest point was then nudged, within that symmetry, and relaxed again more tightly. A fall of under 2% or 0.12 GPa isn't counted as a peak. The peak is the highest calculated point, so its strain can be off by half a step, and its stress can be about 2% low. The runs had no spin, and at the highest stress a start from parallel moments found no lower state. r²SCAN's path was tested near its highest stress, and further back if it was unstable there. The test took the phonons by finite displacements (Phonopy), at the 8 wavevectors of a supercell of 24 atoms with 192 k-points, and long waves in every direction from the elastic constants under that stress. It misses instabilities at other wavevectors, and any that has healed by that strain. Wavevectors are in the conventional cell's reciprocal vectors. There is no spin–orbit coupling, zero-point motion or temperature.", "known_errors": "On the cases calculated so far, the main method missed its check against published measurements, most of them taken from abstracts or at second hand: a crystal's lowest limit in shear differed from the stress at an indenter's first pop-in by 38% (1.9 GPa) at the median of 22 crystals, and was the higher in 12, and the order was right in 83% of the pairs whose measurements differ by over 30%. In a sample of cases, a finer k-mesh with less smearing moved most peaks by under 1%, but several metals' by up to 7%. Where a curve pauses, the mesh can also decide whether that pause counts as the first peak, and so change the value severalfold. Single points in a second code, our DFT code, on the same structures gave most peak stresses within 2%, and all over 1 GPa within 6%. A metal's first slope is less certain than its peak. ", "peak_stress_GPa": {"r2SCAN": 21.1, "PBEsol": 17.4, "RPBE": 16.3}, "agreement": "The methods span 4.8 GPa, or 26% of their mean size.", "strain_at_the_peak_percent": {"r2SCAN": 39.4, "PBEsol": 31.5, "RPBE": 35.9}, "how_the_path_ends": {"r2SCAN": "The stress falls steeply or the crystal gives way between the peak and a strain of 40.2%.", "PBEsol": "The stress passes through a smooth peak.", "RPBE": "The stress falls steeply or the crystal gives way between the peak and a strain of 36.8%."}, "earlier_instability": "In r²SCAN the path becomes unstable at about 31.2% strain and 19.0 GPa, which is 90% of its highest stress, by a long elastic wave that runs along about (-0.5, 0, 0.9) in x, y and z and moves the atoms along (0, 1, 0). Beyond that the crystal would leave this path. It may fail there, or turn into a less symmetric form that carries more, which wasn't followed.", "peak_stress_over_modulus_under_this_load_r2SCAN": 0.206, "unstrained_crystal": {"space_group": "Fm-3m (225)", "conventional_cell_to_which_the_indices_refer": {"r2SCAN": {"a_ang": 5.384}, "PBEsol": {"a_ang": 5.393}, "RPBE": {"a_ang": 5.475}}, "modulus_under_this_load_from_the_elastic_constants_r2SCAN_GPa": 102, "the_same_from_a_parabola_through_the_path's_first_three_points_r2SCAN_GPa": 105, "structure_r2SCAN": {"cell_ang": [[1.903, 1.903, 2.692], [1.903, -1.903, 2.692], [3.807, 0.0, 0.0]], "atoms_ang": ["Ni 0.000 0.000 0.000", "Si 1.903 0.000 1.346", "Si 5.710 0.000 4.038"]}}, "path_r2SCAN": {"columns": ["strain_percent", "stress_GPa", "energy_meV_per_atom", "volume_change_percent", "strain_along_z_percent", "the_Si–Si_bond_that_stretches_most_ang"], "rows": ["0.0 | 0.0 | 0.0 | 0.0 | 0.0 | 2.692", "1.4 | 1.41 | 0.8 | 0.0 | 0.0 | 2.693", "3.5 | 3.32 | 4.9 | 0.1 | 0.3 | 2.705", "7.0 | 5.93 | 18.0 | 0.2 | 1.2 | 2.743", "10.5 | 8.25 | 38.0 | 0.5 | 2.0 | 2.792", "14.0 | 10.3 | 63.6 | 0.9 | 2.3 | 2.843", "17.5 | 12.6 | 95.0 | 1.5 | 2.8 | 2.904", "21.0 | 14.6 | 132.5 | 2.2 | 3.0 | 2.951", "24.5 | 16.5 | 175.1 | 2.9 | 3.2 | 3.003", "28.0 | 18.2 | 222.4 | 3.7 | 3.4 | 3.058", "31.5 | 19.1 | 270.9 | 4.7 | 3.0 | 3.149", "35.0 | 20.2 | 323.7 | 5.7 | 3.2 | 3.22", "38.5 | 21.0 | 378.7 | 6.8 | 3.4 | 3.293", "39.4 | 21.1 | 393.4 | 6.9 | 3.6 | 3.282", "40.2 | 11.6 | 397.6 | 9.3 | 19.4 | 2.913"]}, "tests_of_stability_r2SCAN": {"columns": ["strain_percent", "lowest_phonon", "stiffness_of_the_softest_long_wave_GPa"], "rows": ["24.5 | 2.10 THz at q = (0.5, 0.5, -0.5) | 16.8", "31.5 | 0.44 THz at q = (0.5, 0.5, -0.5) | -0.7", "35.0 | 1.61i THz at q = (1, 0, 0) | -9.0", "38.5 | 2.82i THz at q = (1, 0, 0) | -17.3"]}, "path_PBEsol_strain_percent_and_stress_GPa": "0.0 0.0; 1.4 1.14; 3.5 2.78; 7.0 5.22; 10.5 7.24; 14.0 8.99; 17.5 11.1; 21.0 13.0; 24.5 14.9; 28.0 16.4; 31.5 17.4; 33.2 16.9; 35.0 14.6", "path_RPBE_strain_percent_and_stress_GPa": "0.0 0.0; 1.4 0.97; 3.5 2.49; 7.0 4.74; 10.5 6.25; 14.0 7.6; 17.5 9.38; 21.0 11.0; 24.5 12.6; 28.0 13.9; 31.5 15.1; 35.0 16.2; 35.9 16.3; 36.8 10.8", "at_the_highest_stress_r2SCAN": {"space_group": "C2/m (12)", "stresses_xx_yy_zz_yz_xz_xy_GPa_tension_positive": [0.02, -0.04, 0.0, 0.0, 21.1, 0.0], "bonds_in_the_cell_with_their_lengths_unstrained_and_here_ang": ["1 Si–Si: 2.69 to 3.28", "2 Si–Si: 2.69 to 3.16", "2 Ni–Si: 2.33 to 2.63", "4 Ni–Si: 2.33 to 2.49", "1 Si–Si: 2.69 to 2.77", "2 Ni–Si: 2.33 to 2.21", "2 Si–Si: 2.69 to 2.37"], "structure": {"cell_ang": [[3.059, 1.871, 2.788], [3.059, -1.871, 2.788], [3.997, 0.0, 0.0]], "atoms_ang": ["Ni 0.000 0.000 0.000", "Si 2.252 0.000 1.359", "Si 7.862 0.000 4.217"]}}, "run_times": ["r²SCAN relaxation of the crystal, in VASP (3 atoms): 333 s on 16 vCPUs (AMD EPYC).", "r²SCAN relaxations along the path, in VASP, 8 runs (3 atoms): 1,215 to 3,365 s each on 16 vCPUs (AMD EPYC, Intel Xeon).", "r²SCAN single point at the peak, and a trial of moments, in VASP (3 atoms): 928 s on 16 vCPUs (AMD EPYC).", "r²SCAN phonons and stiffness of the unstrained crystal, in VASP (24 atoms): 1,979 s on 32 vCPUs (AMD EPYC).", "r²SCAN phonons and stiffness of the strained crystal, in VASP, 4 runs (24 atoms): 5,900 to 8,347 s each on 32 vCPUs (AMD EPYC, Intel Xeon).", "PBEsol relaxation of the crystal, in VASP (3 atoms): 32 s on 16 vCPUs (AMD EPYC).", "PBEsol relaxations along the path, in VASP, 2 runs (3 atoms): 314 to 1,228 s each on 16 vCPUs (AMD EPYC).", "RPBE relaxation of the crystal, in VASP (3 atoms): 24 s on 16 vCPUs (AMD EPYC).", "RPBE relaxations along the path, in VASP, 3 runs (3 atoms): 993 to 1,427 s each on 16 vCPUs (AMD EPYC, Intel Xeon)."]}